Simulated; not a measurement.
{"formula": "Zn4B6O12Te", "space_group": "I-43m", "property": "surface energy and band edges", "of": {"face": "(2 1 1)", "terminations": ["half a plane of O, with O at 0.49 Å beneath it as cut", "half a plane of O, with 2 B at 0.54 Å beneath it as cut"]}, "method": {"name": "r²SCAN on a slab", "program": "dft"}, "notes": ["The cut leaves half of one plane on each side, and a face that ends in a whole plane can have very different values.", "The cut breaks 5.4 B–O (1.48 Å), 5.4 Zn–O (1.96 Å) and 1.4 Zn–Te (2.51 Å) bonds per nm², for the two new faces together.", "The slab's two sides differ, so its energy and stress are their means, and any pair of numbers is in the order of the terminations.", "The slab is bare and stoichiometric. A learned potential (PET-OMat) chose its cut.", "The values leave out spin–orbit coupling.", "The remaining notes are on the crystal's structure and ground state.", "The gap in r²SCAN is typically 20 to 30% too narrow, by our tests.", "With spin–orbit coupling a gap in r²SCAN is usually too narrow, so it needn't be nearer the real one than the gap without."], "caution": "Some of these results are doubtful; see the notes after them.", "structure": {"cell": {"a": 7.751}, "sites": [["Zn", "8c", 0.1872, 0.1872, 0.1872], ["B", "12d", 0.25, 0.5, 0], ["O", "24g", 0.145, 0.145, 0.4334], ["Te", "2a", 0, 0, 0]], "relaxed_in": "r²SCAN", "starting_structure": "a guess, made by putting other elements into another crystal's structure, and relaxing or resizing it with learned potentials", "slab": {"atoms": 138, "thickness_A": 19.0, "surface_cell": {"a": 6.71, "b": 10.96, "gamma": 90.0}}}, "values": {"mean_surface_energy_J_per_m2": null, "ionisation_energy_eV": null, "electron_affinity_eV": null}, "ground_state": {"method": "r²SCAN", "program": "dft", "energy_above_hull_meV_per_atom": 1, "magnetic_order": "none"}, "notes_on_the_results": {"notes": ["As cut, the slab has an electric field inside, from a polar cut or from charge that passes between its sides, and it wasn't relaxed. Another termination of this face needn't have one. Such a field tilts a slab's levels, and makes its energy depend on its thickness. So its figures are unreliable, and none is given as a value."], "on_the_method": {"known_error": "None applies, since it gives no value."}}, "run_times": {"this_property": ["The learned potential PET-OMat, first guess at the structure, which DFT may not use (23 atoms): 14 s on 4 vCPUs (Intel Xeon).", "The learned potential PET-OMat, screening and relaxations of candidate slabs, 5 runs: from 2.2 min (at most 128 atoms, 1 face) to 8.4 min (at most 200 atoms, 2 faces) on 16 vCPUs (AMD EPYC), summing to 25 min.", "r²SCAN single point, 18 runs: from 14 s (69 atoms, 9 k-points, cell with vacuum) to 8.7 min (184 atoms, 36 k-points, cell with vacuum) on 16 vCPUs, summing to 45 min.", "r²SCAN single point, 8 runs: from 11 s (23 atoms, 45 k-points) to 45 s (46 atoms, 9 k-points, cell with vacuum) on 4 vCPUs (AMD EPYC), summing to 3.3 min.", "r²SCAN relaxation in a fixed cell, 4 runs (9 k-points, cell with vacuum): from 19 s (46 atoms, 8 steps) to 45 s (115 atoms, 7 steps) on 16 vCPUs (AMD EPYC), summing to 2.2 min.", "r²SCAN single point with band energies, 2 runs (9 k-points, cell with vacuum): 64 s (69 atoms, bands at 20 k-points) and 65 s (115 atoms, bands at 16 k-points) on 16 vCPUs.", "r²SCAN single point with band energies (23 atoms, 3×3×3 k-mesh, bands at 1 k-point): 6 s on 4 vCPUs (AMD EPYC).", "HSE06 single point with band energies (23 atoms, 3×3×3 k-mesh, bands at 2 k-points): 30 s on 16 vCPUs (Intel Xeon).", "HSE06 single point, 2 runs (4 k-points, cell with vacuum): 31 s (46 atoms) and 54 s (69 atoms) on 16 vCPUs (AMD EPYC).", "Together these used 21 vCPU-hours.", "These runs were for 7 cuts of its faces together."]}}